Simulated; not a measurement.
{"series": "Pairs of Cu on a site of Zn with a defect on a site of Zn in wurtzite ZnO, at the charge 0", "what_changes": "the partner", "about": "These values are gathered from the members' own records, and the series may have further members that aren't given here. A pair of members is compared in the methods that have both. The methods disagree on it if two put it in opposite orders, each by more than any stated margin, and it's otherwise too close to tell if one is within that margin. Signs are counted likewise. A percentage is null where the mean size is within the margin. Agreement between methods doesn't show that they're right.", "quantities": [{"quantity": "the relaxation volume, in Å³", "methods_and_checks": ["Plane-wave PAW DFT, from supercells' stresses, with each method on its own lattice. Against measurements, and as a share of their mean size, HSE06 missed the volumes of 12 dopants in Si, Ge, GaAs and diamond by 20% on average, the pressure shifts of 16 levels in Si, Ge, GaAs and InP by 19%, and the traceless dipoles of 6 defects in Si and diamond by 26%, with every clear sign right. Most of those levels' shifts are largely the band's own. No other host was checked, and so no oxide or nitride."], "members": [{"member": "Al on a site of Zn", "HSE06": -1.8, "DD-r²SCAN": -2.0, "HSEsol": -2.0}, {"member": "Ga on a site of Zn", "HSE06": 1.2, "DD-r²SCAN": 0.8, "HSEsol": 0.8}, {"member": "In on a site of Zn", "HSE06": 8.4, "DD-r²SCAN": 7.7, "HSEsol": 7.5}, {"member": "Li on a site of Zn", "HSE06": -3.3, "DD-r²SCAN": -3.5, "r²SCAN": -4.3}, {"member": "Na on a site of Zn", "HSE06": 4.5, "DD-r²SCAN": 4.1, "r²SCAN": 3.6}, {"member": "a vacancy of Zn", "HSE06": 2.4, "DD-r²SCAN": 1.9, "r²SCAN": -1.8}], "agreement": {"margin": 0.7, "all methods": {"on_each_member's_sign": {"agree": 5, "disagree": 1}, "on_each_pair's_order": {"agree": 15, "disagree": 0}}, "DD-r²SCAN against HSE06": {"on_each_member's_sign": {"agree": 6, "disagree": 0}, "on_each_pair's_order": {"agree": 15, "disagree": 0}, "mean_difference": -0.4, "mean_absolute_difference_as_percent_of_the_mean_size": 11.1, "mean_absolute_difference_in_changes_between_members_as_percent_of_their_mean_size": 4.3}, "HSEsol against HSE06": {"on_each_member's_sign": {"agree": 3, "disagree": 0}, "on_each_pair's_order": {"agree": 3, "disagree": 0}, "mean_difference": -0.5, "mean_absolute_difference_as_percent_of_the_mean_size": 13.2, "mean_absolute_difference_in_changes_between_members_as_percent_of_their_mean_size": 6.9}, "r²SCAN against HSE06": {"on_each_member's_sign": {"agree": 2, "disagree": 1}, "on_each_pair's_order": {"agree": 3, "disagree": 0}, "mean_difference": -2.03, "mean_absolute_difference_as_percent_of_the_mean_size": 59.8, "mean_absolute_difference_in_changes_between_members_as_percent_of_their_mean_size": 42.3}}}]}